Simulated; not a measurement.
{"material": "P-3m1 Ag₂F(01-11) on P2₁/m V₂O₅(001)", "family": "metals on semiconductors and insulators", "design": {"substrate": "V2O5", "film": "Ag2F", "fit": 1}, "method": "One abrupt interface between two stoichiometric slabs in vacuum, at 0 K, with the film strained to the substrate. Indices are on the axes of each space group's standard setting. Each crystal was relaxed beforehand in r²SCAN+rVV10 in VASP. The learned potential PET-MAD ranked its faces and endings, and with D3 chose the arrangement, and but for magnetic metals and some other magnets set the film's thinning and inner displacements and each slab's far face, which DFT holds as they are. r²SCAN+rVV10 in our DFT code (PAW, 480 eV, dipole correction) relaxed up to 6 Å on each side of the interface, and the same atoms of each slab alone, for up to three pairs of endings. The values are those of the pair with the highest work of separation less the cost of its two cuts, which is the potential's less what the bare slabs gain in DFT. Band edges are those of the unstrained bulk crystals in HSE06, plus any spin–orbit shift from r²SCAN in VASP, lined up by the atoms' potentials in each slab's middle, and followed to the interface along any field there.", "check_against_measurements": {"summary": "The barriers were compared with published measurements on 249 pairs, whatever face was measured and with a pair's two barriers related by its measured gap, and were 0.45 eV off for electrons and 0.53 for holes (root mean square), with the largest misses on wide gaps. Their differences between two substrates under one metal beat predicting none, though for electrons only narrowly without the gaps of over 5 eV, but those between two metals on one substrate didn't: they were 0.44 eV off against 0.38, though 70% of those measured at 0.2 eV or more had the right sign. The works were compared with those of 62 pairs, mostly from liquid drops on ceramics or glass and then raised by 28% (the median by which the solid metals' calculated surface energies exceed their liquids' measured surface tensions), and were 0.76 J/m² too high on average, most of all on nitrides, SiC and diamond, and their differences were worse than predicting none (1.04 against 0.54 J/m²). The dipole is unchecked. Where two metals' barriers were calculated to differ by 0.65 eV or more, the measured difference was typically a third of that, so a ranking of metals is the calculation's, and may not hold in real contacts. The 25 electron barriers that were calculated at 0.6 eV or less, with 1.5 eV or more for holes, were 0.5 eV too low on average. About a fifth of the library was added after this comparison: most of its magnets, ordered alloys and semimetals, every crystal of over 24 atoms, and those with Pr, Nd or a noble gas. Eleven electron barriers with those metals, seven of them Cr's, were then 0.77 eV off, or 0.43 without Cr on BN, which was 2.2 eV too low. Three more were stopped unfinished.", "properties": {"electron barrier": {"bar": "missed, with an error in a change of substrate of 0.63 eV, against a bar of 0.40 and 1.31 for predicting no change", "least_change_taken_as_resolved": "0.65 eV"}, "hole barrier": {"bar": "missed, with an error in a change of substrate of 0.80 eV, against a bar of 0.40 and 1.71 for predicting no change", "least_change_taken_as_resolved": "0.8 eV"}}, "failed": {"a barrier's change between two metals on one substrate": "an error of 0.44 eV, against a bar of 0.40 and 0.38 for predicting no change", "work of separation": "an error in a change of 1.04 J/m², against a bar of 0.45 and 0.54 for predicting no change"}}, "known_limit": "Against measurements of liquid metals on crystals with a gap, this method's works of separation did worse than predicting no change. They are those of ideal, clean faces, and can be many times the measured ones, above all on diamond, SiC and nitrides.", "warnings": ["Nothing tests how far the two crystals would react in time, or whether this interface could be grown. Other faces, endings or oxygen contents can give very different values."], "caution": "Some of these results are doubtful; see the notes after them.", "substrate": {"formula": "V2O5", "space_group": "P2_1/m", "lattice_lengths_A": [6.248, 3.549, 6.996], "face": "(001)", "cells_in_the_ending": 1, "outer_planes_before_relaxing": "O, VO at 1.5 Å, O₂ at 2.2 Å, V at 2.8 Å", "on_the_relaxed_bare_face": "each element's outermost atom lies at a depth of 0.0 Å for O and 1.5 Å for V", "hse06_gap_eV": 2.83, "r2scan_rvv10_gap_without_spin_orbit_coupling_eV": 1.75, "spin_orbit_coupling_included": false, "bare_ionisation_energy_eV": 9.77, "bare_electron_affinity_eV": 6.94}, "film": {"formula": "Ag2F", "space_group": "P-3m1", "lattice_lengths_A": [2.97, 2.97, 5.714], "face": "(01-11)", "cells_in_the_ending": 1, "outer_planes_before_relaxing": "Ag₂F, Ag₂F at 2.4 Å", "on_the_relaxed_bare_face": "each element's outermost atom lies at a depth of 0.0 Å for F and 0.2 Å for Ag", "note": "The lattice lengths are the unstrained crystal's, and the bare levels the strained film's.", "bare_work_function_eV": 4.73}, "fit": "5 cells of Ag₂F(01-11) on 4 of V₂O₅(001), with [5-4-13] along [1-20], in 88.7 Å² and 243 atoms; the film is strained by −0.3% and −4.4% in the plane and +3.0% along its normal", "values": {"electron_barrier_eV": 0.35, "hole_barrier_eV": 2.48, "work_of_separation_J_per_m2": 0.69, "shortest_distance_across_A": 2.19, "interface_dipole_eV": -2.56}, "standard_errors": {"electron_barrier_eV": 0.2, "hole_barrier_eV": 0.2, "interface_dipole_eV": 0.2}, "definitions": {"electron_barrier_eV": "The substrate's conduction edge less the Fermi level.", "hole_barrier_eV": "The Fermi level less the substrate's valence edge.", "work_of_separation_J_per_m2": "The energy to part the interface into two relaxed slabs, with the film still strained.", "shortest_distance_across_A": "The shortest distance between an atom of the substrate and one of the film.", "interface_dipole_eV": "How far joining raises the film's levels against the substrate's, from where a common vacuum level puts them.", "standard_errors": "Rough allowances for tied endings, a field in a slab, charge in r²SCAN's bands or a semimetal's gap on the k-mesh. They aren't statistical, and leave out the method's own error."}, "search": ["the learned potential PET-MAD, with D3's dispersion, relaxed 32 placings, and has a work of separation of 0.81 J/m² for this one", "V₂O₅ ends, before relaxing and in one cell of its face, in O, VO at 1.5 Å, O₂ at 2.2 Å, V at 2.8 Å", "Ag₂F ends, before relaxing and in one cell of its face, in Ag₂F, Ag₂F at 2.4 Å"], "other_endings": [], "bonding": "shortest distance across 2.19 Å (Ag–O, the film's atom first); contacts within 1.17 times their covalent radii and 0.7 Å of both atoms' shortest: Ag–O 5.6 per nm² at 2.19–2.43 Å", "structure": {"cell_A": [[7.098, 6.248, 0.0], [-7.098, 6.248, 0.0], [0.0, 0.0, 46.08]], "symbols": "O O V O O V O O V O O V O O O O V O O V O O V O O V O O O O V O O V O O V O O V O O O O V O O V O O V O O V O O O O V O O V O O V O O V O O O O V O O V O O V O O V O O O O V O O V O O V O O V O O O O V O O V O O V O O V O O O O V O O V O O V O O V O O O O V O O V O O V O O V O O O O V O O V O O V O O V O O O O V O O V O O V O O V O O Ag F Ag Ag F Ag Ag F Ag Ag F Ag Ag F Ag Ag F Ag Ag F Ag Ag F Ag Ag F Ag Ag F Ag Ag F Ag Ag F Ag Ag F Ag Ag F Ag Ag F Ag Ag F Ag Ag F Ag Ag F Ag Ag F Ag Ag F Ag Ag F Ag Ag F Ag Ag F Ag Ag F Ag Ag F Ag", "substrate_atoms": 168, "positions_from_the_learned_potential_A": [[-0.88, 8.13, 6.62], [6.21, 5.88, 8.01], [-0.89, 7.73, 8.13], [-2.66, 7.76, 8.74], [-0.89, 9.63, 8.87], [-0.89, 11.16, 9.43], [4.43, 5.21, 9.89], [-0.89, 7.07, 10.37], [-2.67, 7.38, 10.81], [-2.66, 8.91, 11.34], [-0.89, 10.78, 11.52], [4.43, 4.57, 12.12], [-2.66, 6.4, 12.25], [-0.89, 8.2, 13.62], [4.44, 4.15, 13.63], [6.21, 5.95, 15.0], [-0.89, 7.8, 15.14], [-2.66, 7.81, 15.74], [-0.89, 9.67, 15.9], [-0.89, 11.22, 16.43], [4.44, 5.29, 16.9], [-0.89, 7.1, 17.34], [-2.66, 7.41, 17.81], [-2.66, 8.96, 18.34], [-0.89, 10.83, 18.5], [4.44, 4.58, 19.1], [-2.66, 6.44, 19.24], [-0.89, 8.24, 20.61], [4.44, 4.18, 20.62], [6.21, 6.02, 22.02], [-0.89, 7.87, 22.12], [-2.66, 7.88, 22.75], [-0.88, 9.75, 22.89], [-0.88, 11.28, 23.42], [4.44, 5.33, 23.91], [-0.89, 7.21, 24.39], [-2.66, 7.54, 24.77], [-2.66, 9.05, 25.33], [-0.88, 10.93, 25.49], [4.44, 4.77, 26.04], [-2.66, 6.54, 26.26], [4.44, 4.27, 27.57], [-4.43, 8.13, 6.62], [2.66, 5.88, 8.01], [-4.43, 7.73, 8.13], [0.89, 1.51, 8.74], [2.66, 3.38, 8.87], [2.66, 4.91, 9.43], [0.88, 5.21, 9.89], [-4.44, 7.07, 10.37], [0.88, 1.13, 10.81], [0.89, 2.66, 11.34], [2.66, 4.53, 11.52], [0.88, 4.57, 12.12], [-6.21, 6.4, 12.25], [-4.44, 8.2, 13.62], [0.89, 4.15, 13.63], [2.66, 5.95, 15.0], [-4.44, 7.8, 15.14], [0.89, 1.56, 15.74], [2.66, 3.43, 15.9], [2.66, 4.97, 16.43], [0.89, 5.29, 16.9], [-4.44, 7.1, 17.34], [0.89, 1.16, 17.81], [0.89, 2.71, 18.34], [2.66, 4.58, 18.5], [0.89, 4.58, 19.1], [-6.21, 6.44, 19.24], [-4.44, 8.24, 20.61], [0.89, 4.18, 20.62], [2.66, 6.02, 22.02], [-4.44, 7.88, 22.12], [0.89, 1.63, 22.75], [2.66, 3.5, 22.89], [2.66, 5.03, 23.42], [0.89, 5.33, 23.91], [-4.43, 7.21, 24.39], [0.89, 1.29, 24.77], [0.89, 2.8, 25.33], [2.66, 4.68, 25.49], [0.88, 4.77, 26.05], [-6.2, 6.54, 26.26], [0.84, 4.27, 27.58], [2.66, 8.13, 6.62], [-4.44, 5.88, 8.01], [2.66, 7.73, 8.13], [0.89, 7.76, 8.74], [2.66, 9.63, 8.87], [-4.44, 4.91, 9.43], [0.88, 11.46, 9.89], [2.66, 7.07, 10.37], [0.88, 7.38, 10.81], [0.89, 8.91, 11.34], [-4.44, 4.53, 11.52], [0.88, 10.82, 12.12], [0.89, 6.4, 12.25], [2.66, 8.2, 13.62], [0.89, 10.4, 13.63], [-4.44, 5.95, 15.0], [2.66, 7.8, 15.14], [0.89, 7.81, 15.74], [2.66, 9.67, 15.9], [-4.44, 4.97, 16.43], [0.89, 11.54, 16.9], [2.66, 7.1, 17.34], [0.89, 7.41, 17.81], [0.89, 8.96, 18.34], [-4.44, 4.58, 18.5], [0.89, 10.83, 19.1], [0.89, 6.44, 19.24], [2.66, 8.24, 20.61], [0.89, 10.43, 20.62], [-4.43, 6.02, 22.02], [2.66, 7.88, 22.12], [0.89, 7.88, 22.75], [2.67, 9.75, 22.88], [-4.43, 5.03, 23.41], [0.89, 11.58, 23.91], [2.66, 7.21, 24.39], [0.89, 7.54, 24.77], [0.89, 9.05, 25.33], [-4.43, 4.68, 25.49], [0.89, 11.02, 26.05], [0.88, 6.54, 26.26], [0.94, 10.51, 27.58], [-0.88, 1.88, 6.62], [-0.89, 5.88, 8.01], [-0.89, 1.48, 8.13], [4.43, 7.76, 8.74], [-0.89, 3.38, 8.87], [-0.89, 4.91, 9.43], [-2.66, 5.21, 9.89], [-0.89, 0.82, 10.37], [4.43, 7.38, 10.81], [-2.66, 2.66, 11.34], [-0.89, 4.53, 11.52], [-2.66, 4.57, 12.12], [4.44, 6.4, 12.25], [-0.89, 1.95, 13.62], [-2.66, 4.15, 13.63], [-0.89, 5.95, 15.0], [-0.89, 1.55, 15.14], [4.44, 7.81, 15.74], [-0.89, 3.43, 15.9], [-0.89, 4.97, 16.43], [-2.66, 5.29, 16.9], [-0.89, 0.85, 17.34], [4.44, 7.41, 17.81], [-2.66, 2.71, 18.34], [-0.89, 4.58, 18.5], [-2.66, 4.58, 19.1], [4.44, 6.44, 19.24], [-0.89, 1.99, 20.61], [-2.66, 4.18, 20.62], [-0.89, 6.02, 22.02], [-0.89, 1.63, 22.12], [4.44, 7.88, 22.75], [-0.89, 3.5, 22.88], [-0.89, 5.03, 23.41], [-2.66, 5.33, 23.91], [-0.89, 0.96, 24.39], [4.44, 7.54, 24.77], [-2.66, 2.8, 25.34], [-0.89, 4.68, 25.49], [-2.66, 4.77, 26.05], [4.44, 6.54, 26.26], [-2.66, 4.26, 27.6], [4.44, 8.46, 39.23], [-1.22, 4.12, 39.46], [-2.66, 6.03, 39.19], [-1.23, 3.14, 36.82], [-2.64, 5.04, 36.79], [-1.23, 6.98, 36.79], [-2.65, 4.17, 34.41], [-1.23, 6.08, 34.4], [-2.65, 7.99, 34.38], [-1.23, 5.23, 31.95], [-2.65, 7.16, 32.06], [-2.65, 2.83, 31.91], [-2.66, 6.21, 29.57], [-4.08, 8.05, 29.48], [-1.22, 3.75, 29.5], [0.18, 2.21, 39.23], [1.62, 4.12, 39.46], [0.18, 6.03, 39.19], [1.61, 3.14, 36.82], [0.19, 5.04, 36.79], [1.61, 6.98, 36.79], [0.19, 4.17, 34.41], [1.61, 6.08, 34.4], [0.19, 7.99, 34.38], [1.6, 5.23, 32.0], [0.2, 7.17, 32.07], [0.18, 2.82, 31.93], [0.2, 6.21, 29.59], [-1.22, 8.05, 29.48], [1.64, 3.74, 29.62], [1.6, 8.46, 39.23], [-4.06, 4.12, 39.46], [-5.5, 6.03, 39.19], [3.03, 9.39, 36.82], [-5.48, 5.04, 36.79], [-4.07, 6.98, 36.79], [1.61, 10.42, 34.41], [-4.07, 6.08, 34.4], [1.61, 1.75, 34.38], [-4.08, 5.23, 31.95], [-5.49, 7.16, 32.07], [1.62, 9.07, 31.93], [-5.52, 6.21, 29.6], [0.16, 1.81, 29.5], [-4.09, 3.75, 29.5], [-4.08, 8.46, 39.23], [4.46, 4.12, 39.46], [3.02, 6.03, 39.19], [-2.65, 9.39, 36.82], [3.03, 5.04, 36.79], [4.45, 6.98, 36.79], [3.03, 4.17, 34.41], [4.45, 6.08, 34.4], [3.03, 7.99, 34.38], [4.44, 5.23, 32.04], [3.03, 7.17, 32.1], [3.02, 2.81, 31.97], [3.03, 6.21, 29.66], [1.64, 8.06, 29.5], [-2.65, 9.99, 29.69], [-1.24, 8.46, 39.23], [0.2, 10.37, 39.46], [5.86, 6.03, 39.19], [0.19, 9.39, 36.82], [-1.22, 11.29, 36.79], [0.19, 0.73, 36.79], [-1.23, 10.42, 34.41], [-6.91, 6.08, 34.4], [-1.23, 1.75, 34.38], [0.18, 11.48, 32.0], [5.87, 7.17, 32.1], [-1.22, 9.06, 31.97], [5.85, 6.21, 29.66], [4.45, 8.06, 29.56], [0.15, 9.99, 29.62]], "relaxed_positions_A": [[-0.88, 8.13, 6.62], [6.21, 5.88, 8.01], [-0.89, 7.73, 8.13], [-2.66, 7.76, 8.74], [-0.89, 9.63, 8.87], [-0.89, 11.16, 9.43], [4.43, 5.21, 9.89], [-0.89, 7.07, 10.37], [-2.67, 7.38, 10.81], [-2.66, 8.91, 11.34], [-0.89, 10.78, 11.52], [4.43, 4.57, 12.12], [-2.66, 6.4, 12.25], [-0.89, 8.2, 13.62], [4.44, 4.15, 13.63], [6.21, 5.95, 15.0], [-0.89, 7.8, 15.14], [-2.66, 7.81, 15.74], [-0.89, 9.67, 15.9], [-0.89, 11.22, 16.43], [4.44, 5.29, 16.9], [-0.89, 7.1, 17.34], [-2.66, 7.41, 17.81], [-2.66, 8.96, 18.34], [-0.89, 10.83, 18.5], [4.44, 4.58, 19.1], [-2.66, 6.44, 19.24], [-0.89, 8.24, 20.61], [4.44, 4.18, 20.62], [6.21, 6.01, 22.02], [-0.89, 7.88, 22.13], [-2.66, 7.87, 22.74], [-0.88, 9.74, 22.88], [-0.88, 11.28, 23.42], [4.44, 5.33, 23.92], [-0.89, 7.16, 24.37], [-2.66, 7.5, 24.79], [-2.66, 9.02, 25.34], [-0.88, 10.91, 25.5], [4.44, 4.71, 26.04], [-2.66, 6.5, 26.26], [4.44, 4.24, 27.58], [-4.43, 8.13, 6.62], [2.66, 5.88, 8.01], [-4.43, 7.73, 8.13], [0.89, 1.51, 8.74], [2.66, 3.38, 8.87], [2.66, 4.91, 9.43], [0.88, 5.21, 9.89], [-4.44, 7.07, 10.37], [0.88, 1.13, 10.81], [0.89, 2.66, 11.34], [2.66, 4.53, 11.52], [0.88, 4.57, 12.12], [-6.21, 6.4, 12.25], [-4.44, 8.2, 13.62], [0.89, 4.15, 13.63], [2.66, 5.95, 15.0], [-4.44, 7.8, 15.14], [0.89, 1.56, 15.74], [2.66, 3.43, 15.9], [2.66, 4.97, 16.43], [0.89, 5.29, 16.9], [-4.44, 7.1, 17.34], [0.89, 1.16, 17.81], [0.89, 2.71, 18.34], [2.66, 4.58, 18.5], [0.89, 4.58, 19.1], [-6.21, 6.44, 19.24], [-4.44, 8.24, 20.61], [0.89, 4.18, 20.62], [2.66, 6.01, 22.02], [-4.44, 7.88, 22.13], [0.89, 1.62, 22.74], [2.66, 3.49, 22.88], [2.66, 5.03, 23.42], [0.88, 5.33, 23.92], [-4.43, 7.16, 24.37], [0.89, 1.25, 24.79], [0.89, 2.78, 25.35], [2.66, 4.67, 25.5], [0.88, 4.7, 26.05], [-6.2, 6.51, 26.26], [0.81, 4.23, 27.59], [2.66, 8.13, 6.62], [-4.44, 5.88, 8.01], [2.66, 7.73, 8.13], [0.89, 7.76, 8.74], [2.66, 9.63, 8.87], [-4.44, 4.91, 9.43], [0.88, 11.46, 9.89], [2.66, 7.07, 10.37], [0.88, 7.38, 10.81], [0.89, 8.91, 11.34], [-4.44, 4.53, 11.52], [0.88, 10.82, 12.12], [0.89, 6.4, 12.25], [2.66, 8.2, 13.62], [0.89, 10.4, 13.63], [-4.44, 5.95, 15.0], [2.66, 7.8, 15.14], [0.89, 7.81, 15.74], [2.66, 9.67, 15.9], [-4.44, 4.97, 16.43], [0.89, 11.54, 16.9], [2.66, 7.1, 17.34], [0.89, 7.41, 17.81], [0.89, 8.96, 18.34], [-4.44, 4.58, 18.5], [0.89, 10.83, 19.1], [0.89, 6.44, 19.24], [2.66, 8.24, 20.61], [0.89, 10.43, 20.62], [-4.43, 6.01, 22.01], [2.66, 7.88, 22.13], [0.89, 7.87, 22.74], [2.66, 9.74, 22.88], [-4.43, 5.03, 23.41], [0.89, 11.58, 23.92], [2.66, 7.17, 24.37], [0.89, 7.5, 24.79], [0.89, 9.02, 25.35], [-4.43, 4.66, 25.49], [0.9, 10.95, 26.05], [0.88, 6.51, 26.26], [0.97, 10.48, 27.59], [-0.88, 1.88, 6.62], [-0.89, 5.88, 8.01], [-0.89, 1.48, 8.13], [4.43, 7.76, 8.74], [-0.89, 3.38, 8.87], [-0.89, 4.91, 9.43], [-2.66, 5.21, 9.89], [-0.89, 0.82, 10.37], [4.43, 7.38, 10.81], [-2.66, 2.66, 11.34], [-0.89, 4.53, 11.52], [-2.66, 4.57, 12.12], [4.44, 6.4, 12.25], [-0.89, 1.95, 13.62], [-2.66, 4.15, 13.63], [-0.89, 5.95, 15.0], [-0.89, 1.55, 15.14], [4.44, 7.81, 15.74], [-0.89, 3.43, 15.9], [-0.89, 4.97, 16.43], [-2.66, 5.29, 16.9], [-0.89, 0.85, 17.34], [4.44, 7.41, 17.81], [-2.66, 2.71, 18.34], [-0.89, 4.58, 18.5], [-2.66, 4.58, 19.1], [4.44, 6.44, 19.24], [-0.89, 1.99, 20.61], [-2.66, 4.18, 20.62], [-0.89, 6.01, 22.01], [-0.89, 1.63, 22.13], [4.44, 7.87, 22.74], [-0.89, 3.49, 22.88], [-0.89, 5.03, 23.41], [-2.66, 5.33, 23.92], [-0.89, 0.92, 24.37], [4.44, 7.5, 24.78], [-2.66, 2.78, 25.35], [-0.89, 4.66, 25.49], [-2.66, 4.7, 26.05], [4.44, 6.51, 26.25], [-2.66, 4.22, 27.61], [4.44, 8.47, 39.24], [-1.22, 4.13, 39.47], [-2.66, 6.04, 39.2], [-1.23, 3.16, 36.84], [-2.65, 5.05, 36.81], [-1.23, 6.99, 36.81], [-2.65, 4.18, 34.43], [-1.23, 6.09, 34.41], [-2.65, 8.01, 34.39], [-1.23, 5.23, 31.94], [-2.65, 7.16, 32.07], [-2.65, 2.84, 31.93], [-2.65, 6.23, 29.58], [-4.09, 8.06, 29.48], [-1.21, 3.79, 29.51], [0.18, 2.22, 39.24], [1.62, 4.13, 39.47], [0.18, 6.04, 39.2], [1.6, 3.16, 36.84], [0.19, 5.05, 36.81], [1.61, 6.99, 36.81], [0.18, 4.18, 34.43], [1.61, 6.09, 34.41], [0.19, 8.01, 34.39], [1.6, 5.23, 32.0], [0.19, 7.16, 32.08], [0.17, 2.83, 31.95], [0.2, 6.22, 29.6], [-1.22, 8.06, 29.48], [1.64, 3.76, 29.63], [1.6, 8.47, 39.24], [-4.06, 4.13, 39.47], [-5.5, 6.04, 39.2], [3.02, 9.4, 36.84], [-5.49, 5.05, 36.81], [-4.07, 6.99, 36.81], [1.6, 10.43, 34.43], [-4.07, 6.09, 34.41], [1.61, 1.76, 34.39], [-4.07, 5.23, 31.95], [-5.5, 7.16, 32.08], [1.62, 9.08, 31.95], [-5.51, 6.22, 29.6], [0.16, 1.82, 29.54], [-4.09, 3.79, 29.51], [-4.08, 8.47, 39.24], [4.45, 4.13, 39.47], [3.02, 6.04, 39.2], [-2.65, 9.4, 36.84], [3.03, 5.05, 36.81], [4.44, 6.99, 36.81], [3.02, 4.18, 34.43], [4.45, 6.09, 34.41], [3.03, 8.01, 34.39], [4.45, 5.23, 32.04], [3.03, 7.17, 32.11], [3.02, 2.82, 31.99], [3.04, 6.21, 29.67], [1.63, 8.07, 29.54], [-2.65, 9.99, 29.71], [-1.24, 8.47, 39.24], [0.2, 10.38, 39.47], [5.86, 6.04, 39.2], [0.18, 9.4, 36.84], [-1.23, 11.3, 36.81], [0.19, 0.75, 36.81], [-1.23, 10.43, 34.43], [-6.91, 6.09, 34.41], [-1.23, 1.76, 34.39], [0.19, 11.48, 32.0], [5.86, 7.17, 32.11], [-1.22, 9.07, 31.99], [5.86, 6.21, 29.67], [4.45, 8.07, 29.59], [0.15, 10.01, 29.64]], "largest_force_eV_per_A": 0.043}, "notes_on_the_results": {"warnings": ["The Fermi level has reached r²SCAN's own conduction band, whose carriers hold it back, so the barriers are less sure. The edges are read just behind the relaxed atoms."]}, "run_times": ["structure search with the learned potential PET-MAD and D3 (243 atoms): 585 s on 16 vCPUs (AMD EPYC).", "r²SCAN+rVV10 potentials and edges of a bulk crystal in our DFT code (14 atoms): 6 s on 16 vCPUs (AMD EPYC).", "HSE06 band edges of a bulk crystal in our DFT code (14 atoms): 11 s on 16 vCPUs (AMD EPYC).", "r²SCAN+rVV10 relaxation of a slab in our DFT code, 3 runs (75 to 243 atoms): 97 to 1,028 s each on 16 vCPUs (Intel Xeon).", "r²SCAN+rVV10 single point of a slab in our DFT code (243 atoms): 751 s on 60 vCPUs (Intel Xeon).", "r²SCAN+rVV10 single point of a slab in our DFT code, 2 runs (75 to 168 atoms): 136 to 145 s each on 16 vCPUs (Intel Xeon)."]}